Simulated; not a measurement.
{"series": "Diffusion of Ni along grain boundaries of W (bcc)", "what_changes": "the boundary", "about": "These values are gathered from the members' own records, and the series may have further members that aren't given here. A pair of members is compared in the methods that have both. The methods disagree on it if two put it in opposite orders, each by more than any stated margin, and it's otherwise too close to tell if one is within that margin. Signs are counted likewise. A percentage is null where the mean size is within the margin. Agreement between methods doesn't show that they're right.", "quantities": [{"quantity": "activation energy in the easiest direction, in eV", "methods_and_checks": ["r²SCAN forms and saddles in the DFT code, from a learned potential's search, with the other methods as single points on those structures, scaled to their own lattices. They're at 0 K, with one defect in a small periodic cell. Each activation energy counts from the lowest state in its own cell, so a boundary that binds the mover can have a higher one than the crystal and still carry more. H, B, C, N and O were made to travel only as interstitials. This sort missed its lab check, of activation energies in metals. Differences between guests in one metal were off by 0.41 eV, or 148% of their measured size. Differences between metals' self-diffusion were off by 0.50 eV, or 54% of their measured size. Most guests' measurements are of the triple product, which includes segregation, and were compared with the route's top over the guest in the perfect crystal. The median of three of our higher-energy boundaries stood for a polycrystal. Each was taken in its easiest direction, though a real polycrystal needs the harder ones too."], "members": [{"member": "Σ3 (112)[1-10] symmetric tilt boundary", "r²SCAN": 4.81, "PBEsol": 4.62, "RPBE": 4.34}, {"member": "Σ5 (310)[001] symmetric tilt boundary", "r²SCAN": 2.73, "PBEsol": 2.45, "RPBE": 2.39}, {"member": "Σ7 (321)[-111] symmetric tilt boundary", "r²SCAN": 0.79, "PBEsol": 0.8, "RPBE": 0.77}, {"member": "Σ3 (111)[1-10] symmetric tilt boundary", "r²SCAN": 2.74, "PBEsol": 2.64, "RPBE": 2.4}, {"member": "Σ9 (114)[1-10] symmetric tilt boundary", "r²SCAN": 1.82, "PBEsol": 1.81, "RPBE": 1.71}, {"member": "Σ5 (210)[001] symmetric tilt boundary", "note": "For Ni as an interstitial, or on a site beside an interstitial W atom, at the boundary: its highest hop along [001] moves 6 atoms at once, by 7.1 Å in all, in a cell only 7.1 Å wide, so its barrier may depend on that width.", "r²SCAN": 1.84, "PBEsol": 1.88, "RPBE": 1.77}], "agreement": {"margin": 0.05, "all methods": {"on_each_member's_sign": {"agree": 6, "disagree": 0}, "on_each_pair's_order": {"agree": 13, "disagree": 0, "too_close_to_tell": 2}}, "PBEsol against r²SCAN": {"on_each_member's_sign": {"agree": 6, "disagree": 0}, "on_each_pair's_order": {"agree": 13, "disagree": 0, "too_close_to_tell": 2}, "mean_difference": -0.0883, "mean_absolute_difference_as_percent_of_the_mean_size": 4.3, "mean_absolute_difference_in_changes_between_members_as_percent_of_their_mean_size": 9.6}, "RPBE against r²SCAN": {"on_each_member's_sign": {"agree": 6, "disagree": 0}, "on_each_pair's_order": {"agree": 13, "disagree": 0, "too_close_to_tell": 2}, "mean_difference": -0.225, "mean_absolute_difference_as_percent_of_the_mean_size": 9.2, "mean_absolute_difference_in_changes_between_members_as_percent_of_their_mean_size": 13.9}}}, {"quantity": "segregation energy of the lowest state, in eV (negative where it's bound)", "methods_and_checks": ["r²SCAN forms and saddles in the DFT code, from a learned potential's search, with the other methods as single points on those structures, scaled to their own lattices. They're at 0 K, with one defect in a small periodic cell. Each activation energy counts from the lowest state in its own cell, so a boundary that binds the mover can have a higher one than the crystal and still carry more. H, B, C, N and O were made to travel only as interstitials. This sort missed its lab check, of activation energies in metals. Differences between guests in one metal were off by 0.41 eV, or 148% of their measured size. Differences between metals' self-diffusion were off by 0.50 eV, or 54% of their measured size. Most guests' measurements are of the triple product, which includes segregation, and were compared with the route's top over the guest in the perfect crystal. The median of three of our higher-energy boundaries stood for a polycrystal. Each was taken in its easiest direction, though a real polycrystal needs the harder ones too."], "members": [{"member": "Σ3 (112)[1-10] symmetric tilt boundary", "r²SCAN": -0.56, "PBEsol": -0.5, "RPBE": -0.48}, {"member": "Σ5 (310)[001] symmetric tilt boundary", "r²SCAN": -1.34, "PBEsol": -1.27, "RPBE": -1.08}, {"member": "Σ7 (321)[-111] symmetric tilt boundary", "r²SCAN": -1.43, "PBEsol": -1.36, "RPBE": -1.23}, {"member": "Σ3 (111)[1-10] symmetric tilt boundary", "r²SCAN": -2.06, "PBEsol": -1.86, "RPBE": -1.69}, {"member": "Σ9 (114)[1-10] symmetric tilt boundary", "r²SCAN": -1.69, "PBEsol": -1.62, "RPBE": -1.44}, {"member": "Σ5 (210)[001] symmetric tilt boundary", "note": "For Ni as an interstitial, or on a site beside an interstitial W atom, at the boundary: its highest hop along [001] moves 6 atoms at once, by 7.1 Å in all, in a cell only 7.1 Å wide, so its barrier may depend on that width.", "r²SCAN": -2.21, "PBEsol": -2.11, "RPBE": -1.97}], "agreement": {"margin": 0.05, "all methods": {"on_each_member's_sign": {"agree": 6, "disagree": 0}, "on_each_pair's_order": {"agree": 15, "disagree": 0}}, "PBEsol against r²SCAN": {"on_each_member's_sign": {"agree": 6, "disagree": 0}, "on_each_pair's_order": {"agree": 15, "disagree": 0}, "mean_difference": 0.095, "mean_absolute_difference_as_percent_of_the_mean_size": 6.1, "mean_absolute_difference_in_changes_between_members_as_percent_of_their_mean_size": 7.4}, "RPBE against r²SCAN": {"on_each_member's_sign": {"agree": 6, "disagree": 0}, "on_each_pair's_order": {"agree": 15, "disagree": 0}, "mean_difference": 0.233, "mean_absolute_difference_as_percent_of_the_mean_size": 15.1, "mean_absolute_difference_in_changes_between_members_as_percent_of_their_mean_size": 15.4}}}, {"quantity": "activation energy in the easiest direction less the perfect crystal's, in eV", "methods_and_checks": ["r²SCAN forms and saddles in the DFT code, from a learned potential's search, with the other methods as single points on those structures, scaled to their own lattices. They're at 0 K, with one defect in a small periodic cell. Each activation energy counts from the lowest state in its own cell, so a boundary that binds the mover can have a higher one than the crystal and still carry more. H, B, C, N and O were made to travel only as interstitials. This sort missed its lab check, of activation energies in metals. Differences between guests in one metal were off by 0.41 eV, or 148% of their measured size. Differences between metals' self-diffusion were off by 0.50 eV, or 54% of their measured size. Most guests' measurements are of the triple product, which includes segregation, and were compared with the route's top over the guest in the perfect crystal. The median of three of our higher-energy boundaries stood for a polycrystal. Each was taken in its easiest direction, though a real polycrystal needs the harder ones too."], "members": [{"member": "Σ3 (112)[1-10] symmetric tilt boundary", "r²SCAN": -0.26, "PBEsol": -0.15, "RPBE": -0.19}, {"member": "Σ5 (310)[001] symmetric tilt boundary", "r²SCAN": -2.34, "PBEsol": -2.32, "RPBE": -2.13}, {"member": "Σ7 (321)[-111] symmetric tilt boundary", "r²SCAN": -4.28, "PBEsol": -3.97, "RPBE": -3.76}, {"member": "Σ3 (111)[1-10] symmetric tilt boundary", "r²SCAN": -2.33, "PBEsol": -2.13, "RPBE": -2.13}, {"member": "Σ9 (114)[1-10] symmetric tilt boundary", "r²SCAN": -3.25, "PBEsol": -2.96, "RPBE": -2.82}, {"member": "Σ5 (210)[001] symmetric tilt boundary", "note": "For Ni as an interstitial, or on a site beside an interstitial W atom, at the boundary: its highest hop along [001] moves 6 atoms at once, by 7.1 Å in all, in a cell only 7.1 Å wide, so its barrier may depend on that width.", "r²SCAN": -3.24, "PBEsol": -2.89, "RPBE": -2.76}], "agreement": {"margin": 0.05, "all methods": {"on_each_member's_sign": {"agree": 6, "disagree": 0}, "on_each_pair's_order": {"agree": 13, "disagree": 0, "too_close_to_tell": 2}}, "PBEsol against r²SCAN": {"on_each_member's_sign": {"agree": 6, "disagree": 0}, "on_each_pair's_order": {"agree": 13, "disagree": 0, "too_close_to_tell": 2}, "mean_difference": 0.213, "mean_absolute_difference_as_percent_of_the_mean_size": 8.2, "mean_absolute_difference_in_changes_between_members_as_percent_of_their_mean_size": 9.8}, "RPBE against r²SCAN": {"on_each_member's_sign": {"agree": 6, "disagree": 0}, "on_each_pair's_order": {"agree": 13, "disagree": 0, "too_close_to_tell": 2}, "mean_difference": 0.318, "mean_absolute_difference_as_percent_of_the_mean_size": 12.2, "mean_absolute_difference_in_changes_between_members_as_percent_of_their_mean_size": 13.9}}}, {"quantity": "activation energy of that mover's dilute flux in the easiest direction less the perfect crystal's, in eV (with the segregation energy counted)", "methods_and_checks": ["r²SCAN forms and saddles in the DFT code, from a learned potential's search, with the other methods as single points on those structures, scaled to their own lattices. They're at 0 K, with one defect in a small periodic cell. Each activation energy counts from the lowest state in its own cell, so a boundary that binds the mover can have a higher one than the crystal and still carry more. H, B, C, N and O were made to travel only as interstitials. This sort missed its lab check, of activation energies in metals. Differences between guests in one metal were off by 0.41 eV, or 148% of their measured size. Differences between metals' self-diffusion were off by 0.50 eV, or 54% of their measured size. Most guests' measurements are of the triple product, which includes segregation, and were compared with the route's top over the guest in the perfect crystal. The median of three of our higher-energy boundaries stood for a polycrystal. Each was taken in its easiest direction, though a real polycrystal needs the harder ones too."], "members": [{"member": "Σ3 (112)[1-10] symmetric tilt boundary", "r²SCAN": -0.82, "PBEsol": -0.66, "RPBE": -0.67}, {"member": "Σ5 (310)[001] symmetric tilt boundary", "r²SCAN": -3.68, "PBEsol": -3.59, "RPBE": -3.21}, {"member": "Σ7 (321)[-111] symmetric tilt boundary", "r²SCAN": -5.71, "PBEsol": -5.33, "RPBE": -4.99}, {"member": "Σ3 (111)[1-10] symmetric tilt boundary", "r²SCAN": -4.39, "PBEsol": -3.99, "RPBE": -3.82}, {"member": "Σ9 (114)[1-10] symmetric tilt boundary", "r²SCAN": -4.94, "PBEsol": -4.58, "RPBE": -4.26}, {"member": "Σ5 (210)[001] symmetric tilt boundary", "note": "For Ni as an interstitial, or on a site beside an interstitial W atom, at the boundary: its highest hop along [001] moves 6 atoms at once, by 7.1 Å in all, in a cell only 7.1 Å wide, so its barrier may depend on that width.", "r²SCAN": -5.45, "PBEsol": -5.0, "RPBE": -4.73}], "agreement": {"margin": 0.05, "all methods": {"on_each_member's_sign": {"agree": 6, "disagree": 0}, "on_each_pair's_order": {"agree": 15, "disagree": 0}}, "PBEsol against r²SCAN": {"on_each_member's_sign": {"agree": 6, "disagree": 0}, "on_each_pair's_order": {"agree": 15, "disagree": 0}, "mean_difference": 0.307, "mean_absolute_difference_as_percent_of_the_mean_size": 7.4, "mean_absolute_difference_in_changes_between_members_as_percent_of_their_mean_size": 8.4}, "RPBE against r²SCAN": {"on_each_member's_sign": {"agree": 6, "disagree": 0}, "on_each_pair's_order": {"agree": 15, "disagree": 0}, "mean_difference": 0.552, "mean_absolute_difference_as_percent_of_the_mean_size": 13.2, "mean_absolute_difference_in_changes_between_members_as_percent_of_their_mean_size": 12.2}}}]}